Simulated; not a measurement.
{"formula": "Ba2SbCl", "space_group": "Pnma", "property": "Bader charges", "method": {"name": "r²SCAN+rVV10, with Bader's analysis of the density", "program": "our DFT code", "known_error": "In our tests on over 100 crystals, our DFT code's and VASP's mean charges of an element differed by 0.01 e in the median, and by about 0.3 e at most, in perchlorates, where our DFT code's match a calculation with all the electrons."}, "notes": ["A Bader charge is not an oxidation state: in a salt it's usually smaller, and in an alloy it also counts how the atoms share the space.", "Our own script averages the atoms' charges, and gives any maximum of the density on a bond between two like atoms of a non-metal or metalloid to those atoms.", "The values leave out spin–orbit coupling.", "The remaining notes are on the crystal's structure and ground state.", "Without spin–orbit coupling, a narrow gap in r²SCAN+rVV10 of a compound of Sb, Te, Hg or Tl can be too wide as well as too narrow."], "values": {"mean_charges_e": {"Ba": 1.37, "Sb": -1.89, "Cl": -0.86}, "mean_basin_volumes_Å3": {"Ba": 30.1, "Sb": 60.6, "Cl": 35.7}}, "structure": {"cell": {"a": 8.238, "b": 4.78, "c": 15.899}, "sites": [["Ba", "4c", 0.1508, 0.25, 0.245], ["Ba", "4c", 0.2683, 0.25, 0.4993], ["Sb", "4c", 0.0946, 0.25, 0.8556], ["Cl", "4c", 0.415, 0.25, 0.0957]], "relaxed_in": "r²SCAN+rVV10", "starting_structure": "a guess, made by putting other elements into another crystal's structure, and relaxing or resizing it with learned potentials"}, "ground_state": {"method": "r²SCAN+rVV10", "program": "our DFT code", "energy_above_hull_meV_per_atom": 24, "magnetic_order": "none"}, "notes_on_the_results": {"notes": ["The remaining notes are on the crystal's structure and ground state.", "An estimate puts this formula's other structure higher. It rests on a stored DFT result in VASP's r²SCAN+rVV10, shifted by a fit to the scale of our DFT code's r²SCAN+rVV10. Only the shift depends on a structure that a learned potential relaxed."]}, "run_times": {"this_property": ["Our DFT code, r²SCAN+rVV10 single point with Bader charges (16 atoms, 64 k-points): 19 s on 16 vCPUs (Intel Xeon)."]}}